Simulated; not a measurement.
{"property": "nucleation of a metal on a surface: a small cluster, flat against heaped", "metal": "Rh", "atoms": 2, "substrate": "bare monoclinic HfO₂(-111)", "series": ["Rh clusters on bare monoclinic HfO₂(-111), by the number of atoms", "Clusters of 2 atoms on bare monoclinic HfO₂(-111), by the metal", "Clusters of 2 Rh atoms, by the substrate"], "slab": "The slab was cut from the bulk crystal, with 3 trilayers, of which the lowest is held. Its back is bare and relaxed. Its cell has 108 atoms.", "method": "Plane-wave PAW DFT, with a dipole correction, a 2×2 k-mesh and 0.03 eV of Gaussian smearing, from which the energies are extrapolated to none. r²SCAN+rVV10 (cutoff 570 eV) chose the structures. PBEsol (510 eV) and rev-vdW-DF2 (510 eV) relaxed those again wherever they give a value, with no wider search. All are on r²SCAN+rVV10's lattice. HSE06+D3(BJ) (510 eV) gives single points on r²SCAN+rVV10's structures. In the DFT code each final energy had a search for lower electronic states with collinear spins, which doesn't try every magnetic order. There is no spin–orbit, zero-point or thermal term, and no vibrations were calculated. The free atom is in each method's lowest state, which needn't be the real atom's.", "search": "The learned potentials PET-MAD-S v1.6.0 and PET-OMat-S v1.0.0 (with D3) and a third one relaxed 350 random, grown and altered starts, and any that split or came within 4.3 Å of its periodic image was dropped. r²SCAN+rVV10 at 450 eV on a 1×1 k-mesh shifted off Γ began to relax 18 of their low structures, and went on with 6, of which 1 had the full settings. A potential also chose some of the relaxations' steps, but every structure here ends on DFT's own forces (at most 0.06 eV/Å, or 0.08 in the other relaxed methods).", "definitions": "A cluster is heaped if an atom sits on top of others, or stands over 1.2 Å above one and clearly further from the slab, so an upright one counts. Any other is called flat, and can be tilted, puckered or even three-dimensional. Either may be a saddle. One under which a bond of the slab has parted counts apart, as reacted. Reactions, alloying and defects weren't searched for. But for their difference, the energies are of the lower of flat and heaped, and a positive binding is a gain.", "known_errors": "This method missed our own marks against measurements. In r²SCAN+rVV10, dimers' binding on metals had a median error of 47% (0.09 eV; always guessing the measured median gives 34%), too strong in 6 of 14, with the right sign in 10 of 11 changes over 0.1 eV. Lone atoms' binding, nearly all on metals, had a median error of 26% (0.53 eV; always guessing the measured median gives 15%), too strong in 21 of 26, with the right sign in 48 of 62 changes over 0.1 eV. Whether the flat cluster of six is the lower gave the observed wetting in 50 of 59 pairs, and wrongly said 'wets' in 9 and 'does not wet' in 0, while guessing that metals alone are wetted gets 50. No nitride, silica or passivated face was among these. A search of twice the effort from another seed, on 25 random pairs of this sort, ended over 0.1 eV lower for 8 of 129 structures and as much higher for 1 (by at most 1.2 eV, or 11% of that one's binding against free atoms). It found 6 forms that the first hadn't, and missed 3. With a denser mesh (and a metal one layer thicker) or a wider sheet, the binding per atom of 12 clusters of four against free atoms moved by at most 0.09 eV (2%). Heaped less flat moved by at most 0.11 eV (10% of its mean size), but for one case whose new search missed the lowest heap, by 2.0 eV.", "doubts": ["Some of these results are doubtful; see the notes after them."], "energies_eV": {"binding per atom, against lone adatoms": {"r²SCAN+rVV10": 0.66, "PBEsol": 0.83, "rev-vdW-DF2": 0.74, "HSE06+D3(BJ)": 0.6}, "binding of the last atom, against a lone adatom": {"r²SCAN+rVV10": 1.32, "PBEsol": 1.66, "rev-vdW-DF2": 1.48, "HSE06+D3(BJ)": 1.21}, "energy per atom over the bulk metal": {"r²SCAN+rVV10": 2.44, "PBEsol": 2.6, "rev-vdW-DF2": 2.49}, "binding per atom, against free atoms": {"r²SCAN+rVV10": 3.34, "PBEsol": 4.08, "rev-vdW-DF2": 3.62, "HSE06+D3(BJ)": 2.95}}, "agreement_on_the_sign": {"binding per atom, against lone adatoms": "all 4 methods agree"}, "forms_not_found": {"heaped": "Of the heaped structures that r²SCAN+rVV10 followed, 7 became flat."}, "structures_in_r²SCAN+rVV10": {"surface_cell_ang": [[11.87, 0.0], [-4.94, 11.03]], "flat": {"shape": "a line", "raised_atoms": 0, "distances_between_neighbours_ang": [2.59], "each_atom's_nearest_in_the_slab_ang": ["O 1.99, O 2.27", "O 1.98"], "heights_over_the_clean_slab's_highest_atom_but_H_ang": [0.47, 0.59], "largest_move_of_a_slab_atom_but_H_ang": 0.39, "bader_charge_e": 0.0, "atoms'_Hirshfeld_moments_muB": [0.0, 0.0], "moment_of_the_cell_muB": 0.0, "highest_filled_and_lowest_empty_level_on_the_mesh_from_the_vacuum_eV": [-4.54, -3.25], "binding_within_the_cluster_lifted_off_and_frozen_eV": 2.03, "binding_of_that_frozen_cluster_to_the_slab_eV": 4.66, "distance_to_its_periodic_image_ang": 9.9, "atoms_from_its_middle_ang": ["Rh 0.13 1.29 -0.06", "Rh -0.13 -1.29 0.06"], "nearest_slab_atoms_ang": ["O -0.74 -1.17 -1.82", "O 0.03 1.25 -2.04", "O 0.18 3.51 -0.52", "O -0.38 -3.50 -0.48", "Hf 1.32 -0.56 -1.92", "Hf -1.96 0.63 -1.66", "Hf 1.40 2.88 -2.02", "Hf -2.04 -2.83 -1.44", "O -3.13 -0.96 -0.98", "O -2.52 2.76 -1.08", "O 1.68 -2.57 -2.47"]}}, "states_in_HSE06+D3(BJ)": {"flat": {"moment_of_the_cell_muB": 0.0, "highest_filled_and_lowest_empty_level_on_the_mesh_from_the_vacuum_eV": [-5.1, -2.65]}, "clean slab": {"band_edges_from_the_vacuum_on_a_2x2_mesh_through_Gamma_eV": [-7.52, -1.91]}}, "lone_adatom": {"binding_against_the_free_atom_eV": {"r²SCAN+rVV10": 2.69, "PBEsol": 3.24, "rev-vdW-DF2": 2.88, "HSE06+D3(BJ)": 2.34}, "in_r²SCAN+rVV10": {"each_atom's_nearest_in_the_slab_ang": ["O 2.11, O 2.21"], "heights_over_the_clean_slab's_highest_atom_but_H_ang": [0.48], "largest_move_of_a_slab_atom_but_H_ang": 0.49, "bader_charge_e": 0.06, "atoms'_Hirshfeld_moments_muB": [0.9], "moment_of_the_cell_muB": 1.0, "highest_filled_and_lowest_empty_level_on_the_mesh_from_the_vacuum_eV": [-5.05, -3.24]}}, "free_atom's_unpaired_electrons": {"r²SCAN+rVV10": 3.0, "PBEsol": 3.0, "rev-vdW-DF2": 3.0, "HSE06+D3(BJ)": 3.0}, "bulk_metal_cohesive_energy_eV": {"r²SCAN+rVV10": 5.79, "PBEsol": 6.67, "rev-vdW-DF2": 6.11}, "clean_slab_in_r²SCAN+rVV10": {"band_edges_from_the_vacuum_on_a_2x2_mesh_through_Gamma_eV": [-6.84, -2.35]}, "notes_on_the_results": {"doubts": ["With 1 Rh a reacted structure lies lower in r²SCAN+rVV10, so the intact ones that the energies use are only metastable."]}, "run_times": ["relaxations with a learned potential, and not DFT, 5 runs (109 to 110 atoms): 1 to 5 s each on one shared H100.", "search for a cluster's structures on the learned potential PET-MAD-S v1.6.0, 2 runs (109 to 110 atoms): 321 to 762 s each on 8 vCPUs (AMD EPYC, Intel Xeon).", "search for a cluster's structures on the learned potential PET-OMat-S v1.0.0, 2 runs (109 to 110 atoms): 298 to 903 s each on 8 vCPUs (AMD EPYC).", "r²SCAN+rVV10 points of a first look at a cluster, in the DFT code, 13 runs (109 to 110 atoms): 233 to 817 s each on 8 vCPUs (AMD EPYC, Intel Xeon).", "r²SCAN+rVV10 points of a first look at a cluster (first steps chosen on PET-MAD-S v1.6.0, corrected to them), in the DFT code, 6 runs (109 to 110 atoms): 420 to 1,440 s each on 8 vCPUs (AMD EPYC, Intel Xeon).", "r²SCAN+rVV10 points of a first look at a cluster (first steps chosen on PET-OMat-S v1.0.0, corrected to them), in the DFT code, 11 runs (109 to 110 atoms): 448 to 875 s each on 8 vCPUs (AMD EPYC, Intel Xeon).", "r²SCAN+rVV10 points that relax a cluster (first steps chosen on PET-MAD-S v1.6.0, corrected to them), in the DFT code, 4 runs (109 to 110 atoms): 220 to 4,279 s each on 8 vCPUs (AMD EPYC, Intel Xeon).", "r²SCAN+rVV10 points that relax a cluster (first steps chosen on PET-OMat-S v1.0.0, corrected to them), in the DFT code, 4 runs (109 to 110 atoms): 397 to 2,583 s each on 8 vCPUs (AMD EPYC, Intel Xeon).", "r²SCAN+rVV10 points that relax a cluster, with the search for lower states (first steps chosen on PET-MAD-S v1.6.0, corrected to them), in the DFT code (110 atoms): 2,663 s on 16 vCPUs (Intel Xeon).", "PBEsol points that relax a cluster, with the search for lower states (first steps chosen on PET-MAD-S v1.6.0, corrected to them), in the DFT code (110 atoms): 433 s on 16 vCPUs (AMD EPYC).", "rev-vdW-DF2 points that relax a cluster, with the search for lower states (first steps chosen on PET-MAD-S v1.6.0, corrected to them), in the DFT code (110 atoms): 469 s on 16 vCPUs (AMD EPYC).", "HSE06+D3(BJ) single point of a cluster on its slab, with the search for lower states, in the DFT code, 2 runs (109 to 110 atoms): 88 to 164 s each on one H200.", "r²SCAN+rVV10 single points of a cluster lifted off its slab, with the search for lower states, in the DFT code (2 atoms): 190 s on 8 vCPUs (AMD EPYC).", "r²SCAN+rVV10 relaxation of a clean slab (108 atoms): 353 s on 16 vCPUs (AMD EPYC).", "test of whether clusters break a slab's bonds, on the learned potential PET-MAD-S v1.6.0 (112 atoms): 257 s on 4 vCPUs (AMD EPYC).", "test of whether clusters break a slab's bonds, on the learned potential PET-OMat-S v1.0.0 (112 atoms): 205 s on 4 vCPUs (AMD EPYC).", "drawing of a cluster's random starts, 14 runs (109 to 114 atoms): 2 to 3 s each on 4 vCPUs (AMD EPYC, Intel Xeon).", "r²SCAN+rVV10 points that relax a cluster, in the DFT code, 3 runs (109 atoms): 125 to 216 s each on 8 vCPUs (AMD EPYC, Intel Xeon).", "r²SCAN+rVV10 points that relax a cluster, with the search for lower states, in the DFT code (109 atoms): 739 s on 16 vCPUs (Intel Xeon).", "r²SCAN+rVV10 points that relax a cluster, with the search for lower states (first steps chosen on PET-OMat-S v1.0.0, corrected to them), in the DFT code (109 atoms): 1,627 s on 16 vCPUs (Intel Xeon).", "PBEsol relaxation of a clean slab, 2 runs (108 atoms): 50 to 159 s each on 16 vCPUs (AMD EPYC).", "PBEsol points that relax a cluster, with the search for lower states, in the DFT code (109 atoms): 303 s on 16 vCPUs (AMD EPYC).", "rev-vdW-DF2 relaxation of a clean slab, 2 runs (108 atoms): 60 to 187 s each on 16 vCPUs (AMD EPYC).", "rev-vdW-DF2 points that relax a cluster, with the search for lower states, in the DFT code (109 atoms): 1,182 s on 16 vCPUs (Intel Xeon).", "r²SCAN+rVV10 single point of a clean slab, with the search for lower states, in the DFT code (108 atoms): 292 s on 16 vCPUs (AMD EPYC).", "r²SCAN+rVV10 states of a free atom in the DFT code (1 atoms): 56 s on 8 vCPUs (AMD EPYC).", "r²SCAN+rVV10 relaxation of a bulk metal in the DFT code (1 atoms): 12 s on 8 vCPUs (AMD EPYC).", "r²SCAN+rVV10 single point of a clean slab, for its band edges, in the DFT code (108 atoms): 10 s on one H200.", "PBEsol single point of a clean slab, with the search for lower states, in the DFT code (108 atoms): 125 s on 16 vCPUs (AMD EPYC).", "PBEsol states of a free atom in the DFT code (1 atoms): 18 s on 8 vCPUs (AMD EPYC).", "PBEsol relaxation of a bulk metal in the DFT code (1 atoms): 8 s on 8 vCPUs (AMD EPYC).", "rev-vdW-DF2 single point of a clean slab, with the search for lower states, in the DFT code (108 atoms): 132 s on 16 vCPUs (AMD EPYC).", "rev-vdW-DF2 states of a free atom in the DFT code (1 atoms): 38 s on 8 vCPUs (AMD EPYC).", "rev-vdW-DF2 relaxation of a bulk metal in the DFT code (1 atoms): 8 s on 8 vCPUs (AMD EPYC).", "HSE06+D3(BJ) single point of a clean slab, with the search for lower states, in the DFT code (108 atoms): 84 s on one H200.", "HSE06+D3(BJ) states of a free atom in the DFT code (1 atoms): 57 s on 8 vCPUs (AMD EPYC).", "HSE06+D3(BJ) single point of a clean slab, for its band edges, in the DFT code (108 atoms): 15 s on one H200."]}